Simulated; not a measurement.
{"material": "P-3m1 Sb₂Te(0001) on Ibam SiS₂(100)", "family": "metals on semiconductors and insulators", "design": {"substrate": "SiS2", "film": "Sb2Te", "fit": 1}, "method": "One abrupt interface between two stoichiometric slabs in vacuum, at 0 K, with the film strained to the substrate. Indices are on the axes of each space group's standard setting. Each crystal was relaxed beforehand in r²SCAN+rVV10 in VASP. The learned potential PET-MAD ranked its faces and endings, and with D3 chose the arrangement, and but for magnetic metals and some other magnets set the film's thinning and inner displacements and each slab's far face, which DFT holds as they are. r²SCAN+rVV10 in our DFT code (PAW, 480 eV, dipole correction) relaxed up to 6 Å on each side of the interface, and the same atoms of each slab alone, for up to three pairs of endings. The values are those of the pair with the highest work of separation less the cost of its two cuts, which is the potential's less what the bare slabs gain in DFT. Band edges are those of the unstrained bulk crystals in HSE06, plus any spin–orbit shift from r²SCAN in VASP, lined up by the atoms' potentials in each slab's middle, and followed to the interface along any field there.", "check_against_measurements": {"summary": "The barriers were compared with published measurements on 249 pairs, whatever face was measured and with a pair's two barriers related by its measured gap, and were 0.45 eV off for electrons and 0.53 for holes (root mean square), with the largest misses on wide gaps. Their differences between two substrates under one metal beat predicting none, though for electrons only narrowly without the gaps of over 5 eV, but those between two metals on one substrate didn't: they were 0.44 eV off against 0.38, though 70% of those measured at 0.2 eV or more had the right sign. The works were compared with those of 62 pairs, mostly from liquid drops on ceramics or glass and then raised by 28% (the median by which the solid metals' calculated surface energies exceed their liquids' measured surface tensions), and were 0.76 J/m² too high on average, most of all on nitrides, SiC and diamond, and their differences were worse than predicting none (1.04 against 0.54 J/m²). The dipole is unchecked. Where two metals' barriers were calculated to differ by 0.65 eV or more, the measured difference was typically a third of that, so a ranking of metals is the calculation's, and may not hold in real contacts. The 25 electron barriers that were calculated at 0.6 eV or less, with 1.5 eV or more for holes, were 0.5 eV too low on average. About a fifth of the library was added after this comparison: most of its magnets, ordered alloys and semimetals, every crystal of over 24 atoms, and those with Pr, Nd or a noble gas. Eleven electron barriers with those metals, seven of them Cr's, were then 0.77 eV off, or 0.43 without Cr on BN, which was 2.2 eV too low. Three more were stopped unfinished.", "properties": {"electron barrier": {"bar": "missed, with an error in a change of substrate of 0.63 eV, against a bar of 0.40 and 1.31 for predicting no change", "least_change_taken_as_resolved": "0.65 eV"}, "hole barrier": {"bar": "missed, with an error in a change of substrate of 0.80 eV, against a bar of 0.40 and 1.71 for predicting no change", "least_change_taken_as_resolved": "0.8 eV"}}, "failed": {"a barrier's change between two metals on one substrate": "an error of 0.44 eV, against a bar of 0.40 and 0.38 for predicting no change", "work of separation": "an error in a change of 1.04 J/m², against a bar of 0.45 and 0.54 for predicting no change"}}, "known_limit": "Against measurements of liquid metals on crystals with a gap, this method's works of separation did worse than predicting no change. They are those of ideal, clean faces, and can be many times the measured ones, above all on diamond, SiC and nitrides. Our DFT code often warns that a k-mesh, which is shifted off Γ, lacks the crystal's symmetry. For 107 bulk crystals with that warning, the HSE06 gaps were within 0.1 eV of VASP's. Its effect on the slabs is untested.", "warnings": ["Nothing tests how far the two crystals would react in time, or whether this interface could be grown. Other faces, endings or oxygen contents can give very different values."], "caution": "Some of these results are doubtful; see the notes after them.", "substrate": {"formula": "SiS2", "space_group": "Ibam", "lattice_lengths_A": [5.58, 9.494, 5.525], "face": "(100)", "cells_in_the_ending": 1, "outer_planes_before_relaxing": "S₂, Si₂ at 1.2 Å, S₂ at 2.3 Å, S₂ at 2.8 Å", "on_the_relaxed_bare_face": "each element's outermost atom lies at a depth of 0.0 Å for S and 1.2 Å for Si", "hse06_gap_eV": 3.88, "r2scan_rvv10_gap_without_spin_orbit_coupling_eV": 3.13, "spin_orbit_coupling_included": false, "bare_ionisation_energy_eV": 6.87, "bare_electron_affinity_eV": 3.0}, "film": {"formula": "Sb2Te", "space_group": "P-3m1", "lattice_lengths_A": [4.316, 4.316, 17.768], "face": "(0001)", "cells_in_the_ending": 1, "outer_planes_before_relaxing": "Te, Sb at 1.7 Å", "on_the_relaxed_bare_face": "each element's outermost atom lies at a depth of 0.0 Å for Te and 1.7 Å for Sb", "note": "The lattice lengths are the unstrained crystal's, and the bare levels the strained film's.", "bare_work_function_eV": 4.0}, "fit": "7 cells of Sb₂Te(0001) on 2 of SiS₂(100), with [1-540] along [01-1], in 104.9 Å² and 147 atoms; the film is strained by −3.2% and −4.0% in the plane and +5.7% along its normal", "values": {"electron_barrier_eV": 0.95, "hole_barrier_eV": 2.92, "work_of_separation_J_per_m2": 0.14, "shortest_distance_across_A": 3.76, "interface_dipole_eV": 0.05}, "standard_errors": {"electron_barrier_eV": 0.04, "hole_barrier_eV": 0.04, "interface_dipole_eV": 0.04, "shortest_distance_across_A": 0.05}, "definitions": {"electron_barrier_eV": "The substrate's conduction edge less the Fermi level.", "hole_barrier_eV": "The Fermi level less the substrate's valence edge.", "work_of_separation_J_per_m2": "The energy to part the interface into two relaxed slabs, with the film still strained.", "shortest_distance_across_A": "The shortest distance between an atom of the substrate and one of the film.", "interface_dipole_eV": "How far joining raises the film's levels against the substrate's, from where a common vacuum level puts them.", "standard_errors": "Rough allowances for tied endings, a field in a slab, charge in r²SCAN's bands or a semimetal's gap on the k-mesh. They aren't statistical, and leave out the method's own error."}, "search": ["the learned potential PET-MAD, with D3's dispersion, relaxed 32 placings of 2 pairs of endings, and has a work of separation of 0.16 J/m² for this one", "SiS₂ ends, before relaxing and in one cell of its face, in S₂, Si₂ at 1.2 Å, S₂ at 2.3 Å, S₂ at 2.8 Å", "Sb₂Te ends, before relaxing and in one cell of its face, in Te, Sb at 1.7 Å"], "other_endings": ["in the same DFT with Sb₂Te ending in Sb, Sb at 1.5 Å, which ranks 0.00 J/m² behind: electron barrier 0.88 eV, hole barrier 2.99 eV, dipole +0.13 eV and work of separation 0.14 J/m², with a bare work function of 4.01 eV for Sb₂Te and Sb–S nearest across (its joined cell's furthest atom, of S, moved 0.21 Å)", "another pair of endings ties with the first, in this ranking or in the potential's alone, so its values could have come first"], "bonding": "shortest distance across 3.76 Å (Te–S, the film's atom first); contacts within 1.17 times their covalent radii and 0.7 Å of both atoms' shortest: none", "structure": {"cell_A": [[5.525, 9.494, 0.0], [-5.525, 9.494, 0.0], [0.0, 0.0, 51.84]], "symbols": "S S Si Si S S S S Si Si S S S S Si Si S S S S Si Si S S S S Si Si S S S S Si Si S S S S Si Si S S S S Si Si S S S S Si Si S S S S Si Si S S S S Si Si S S S S Si Si S S S S Si Si S S S S Si Si S S Sb Sb Sb Sb Te Sb Te Sb Te Sb Sb Sb Sb Te Sb Te Sb Te Sb Sb Sb Sb Te Sb Te Sb Te Sb Sb Sb Sb Te Sb Te Sb Te Sb Sb Sb Sb Te Sb Te Sb Te Sb Sb Sb Sb Te Sb Te Sb Te Sb Sb Sb Sb Te Sb Te Sb Te", "substrate_atoms": 84, "positions_from_the_learned_potential_A": [[2.78, 8.35, 6.79], [0.02, 1.13, 6.8], [-4.13, 9.48, 7.95], [-1.36, 9.48, 7.96], [-2.74, 10.62, 9.11], [0.02, 8.33, 9.1], [0.01, 3.62, 9.65], [2.77, 5.87, 9.66], [-1.37, 14.24, 10.83], [1.39, 4.74, 10.83], [0.01, 5.87, 12.0], [-2.75, 13.1, 11.99], [2.76, 8.37, 12.46], [-0.0, 1.13, 12.46], [-4.14, 9.49, 13.62], [-1.38, 9.49, 13.62], [-2.76, 10.62, 14.79], [-0.0, 8.37, 14.79], [-0.0, 3.62, 15.25], [2.76, 5.88, 15.25], [-1.38, 14.24, 16.41], [1.38, 4.75, 16.41], [-0.0, 5.88, 17.58], [-2.76, 13.11, 17.58], [2.76, 8.37, 18.04], [-0.0, 1.13, 18.04], [-4.14, 9.49, 19.2], [-1.38, 9.49, 19.2], [-2.76, 10.62, 20.37], [-0.0, 8.37, 20.37], [0.05, 3.63, 20.82], [2.81, 5.9, 20.83], [-1.33, 14.26, 21.99], [1.43, 4.76, 21.99], [0.05, 5.88, 23.17], [-2.71, 13.13, 23.16], [2.88, 8.33, 23.71], [0.04, 1.22, 23.7], [-4.06, 9.57, 24.81], [-1.3, 9.53, 24.77], [-2.65, 10.72, 25.92], [0.12, 17.93, 26.02], [-2.75, 8.35, 6.79], [0.02, 10.62, 6.8], [1.4, 9.48, 7.95], [4.16, 9.48, 7.96], [2.78, 10.62, 9.11], [0.02, 17.82, 9.1], [0.01, 13.12, 9.65], [-2.75, 5.87, 9.66], [-1.37, 4.74, 10.83], [1.39, 14.24, 10.83], [0.01, 15.36, 12.0], [2.77, 13.1, 11.99], [-2.76, 8.37, 12.46], [-0.0, 10.62, 12.46], [1.38, 9.49, 13.62], [4.14, 9.49, 13.62], [2.76, 10.62, 14.79], [-0.0, 17.86, 14.79], [-0.0, 13.11, 15.25], [-2.76, 5.88, 15.25], [-1.38, 4.75, 16.41], [1.38, 14.24, 16.41], [-0.0, 15.37, 17.58], [2.76, 13.11, 17.58], [-2.76, 8.37, 18.04], [-0.0, 10.62, 18.04], [1.38, 9.49, 19.2], [4.14, 9.49, 19.2], [2.76, 10.62, 20.37], [-0.0, 17.86, 20.37], [0.05, 13.13, 20.82], [-2.71, 5.9, 20.84], [-1.33, 4.76, 21.99], [1.43, 14.25, 22.0], [0.05, 15.37, 23.18], [2.82, 13.13, 23.17], [-2.71, 8.4, 23.65], [0.12, 10.64, 23.63], [1.46, 9.48, 24.81], [4.22, 9.53, 24.86], [2.8, 10.62, 26.02], [0.04, 8.35, 25.93], [-1.03, 14.9, 45.05], [-0.23, 12.63, 43.47], [-2.59, 13.08, 41.06], [-1.01, 14.88, 39.47], [-0.23, 12.63, 36.7], [-2.59, 13.07, 34.94], [-1.01, 14.88, 32.96], [-0.2, 12.63, 30.89], [-2.57, 13.08, 29.15], [2.13, 12.18, 45.05], [2.92, 9.92, 43.47], [0.56, 10.37, 41.06], [2.15, 12.17, 39.47], [2.93, 9.92, 36.7], [0.57, 10.36, 34.94], [2.15, 12.17, 32.94], [2.95, 9.91, 30.9], [0.57, 10.37, 29.17], [-1.82, 10.83, 45.05], [-1.02, 8.56, 43.47], [-3.38, 9.01, 41.06], [-1.8, 10.81, 39.47], [-1.02, 8.56, 36.7], [-3.38, 9.01, 34.94], [-1.79, 10.81, 32.94], [-1.0, 8.55, 30.91], [-3.35, 8.97, 29.18], [1.34, 8.12, 45.05], [2.14, 5.85, 43.47], [-0.22, 6.3, 41.06], [1.36, 8.1, 39.47], [2.14, 5.85, 36.7], [-0.22, 6.29, 34.94], [1.37, 8.1, 32.94], [2.17, 5.84, 30.9], [-0.21, 6.27, 29.16], [-2.61, 6.76, 45.05], [-1.81, 4.5, 43.47], [1.35, 14.44, 41.06], [-2.59, 6.75, 39.47], [-1.8, 4.49, 36.7], [1.36, 14.43, 34.94], [-2.59, 6.74, 32.93], [-1.77, 4.48, 30.89], [1.38, 14.42, 29.13], [0.55, 4.05, 45.05], [-4.18, 11.28, 43.47], [-1.01, 2.23, 41.06], [0.57, 4.03, 39.47], [-4.17, 11.27, 36.7], [-1.01, 2.22, 34.94], [0.57, 4.03, 32.94], [-4.15, 11.27, 30.91], [-0.97, 2.21, 29.15], [5.29, 9.47, 45.05], [0.56, 16.7, 43.47], [3.72, 7.66, 41.06], [5.3, 9.46, 39.47], [0.56, 16.7, 36.7], [3.72, 7.65, 34.94], [5.31, 9.45, 32.93], [0.58, 16.68, 30.89], [3.71, 7.64, 29.15]], "relaxed_positions_A": [[2.78, 8.35, 6.79], [0.02, 1.13, 6.8], [-4.13, 9.48, 7.95], [-1.36, 9.48, 7.96], [-2.74, 10.62, 9.11], [0.02, 8.33, 9.1], [0.01, 3.62, 9.65], [2.77, 5.87, 9.66], [-1.37, 14.24, 10.83], [1.39, 4.74, 10.83], [0.01, 5.87, 12.0], [-2.75, 13.1, 11.99], [2.76, 8.37, 12.46], [0.0, 1.13, 12.46], [-4.14, 9.49, 13.62], [-1.38, 9.49, 13.62], [-2.76, 10.62, 14.79], [0.0, 8.37, 14.79], [0.0, 3.62, 15.25], [2.76, 5.88, 15.25], [-1.38, 14.24, 16.41], [1.38, 4.75, 16.41], [0.0, 5.88, 17.58], [-2.76, 13.11, 17.58], [2.76, 8.37, 18.04], [0.0, 1.13, 18.04], [-4.14, 9.49, 19.2], [-1.38, 9.49, 19.2], [-2.76, 10.62, 20.37], [0.0, 8.37, 20.37], [0.05, 3.64, 20.81], [2.81, 5.9, 20.82], [-1.33, 14.26, 21.99], [1.43, 4.76, 21.98], [0.05, 5.87, 23.17], [-2.71, 13.14, 23.16], [2.87, 8.33, 23.7], [0.04, 1.21, 23.69], [-4.06, 9.56, 24.81], [-1.3, 9.53, 24.77], [-2.65, 10.72, 25.91], [0.12, 17.92, 26.01], [-2.75, 8.35, 6.79], [0.02, 10.62, 6.8], [1.4, 9.48, 7.95], [4.16, 9.48, 7.96], [2.78, 10.62, 9.11], [0.02, 17.82, 9.1], [0.01, 13.12, 9.65], [-2.75, 5.87, 9.66], [-1.37, 4.74, 10.83], [1.39, 14.24, 10.83], [0.01, 15.36, 12.0], [2.77, 13.1, 11.99], [-2.76, 8.37, 12.46], [0.0, 10.62, 12.46], [1.38, 9.49, 13.62], [4.14, 9.49, 13.62], [2.76, 10.62, 14.79], [0.0, 17.86, 14.79], [0.0, 13.11, 15.25], [-2.76, 5.88, 15.25], [-1.38, 4.75, 16.41], [1.38, 14.24, 16.41], [0.0, 15.37, 17.58], [2.76, 13.11, 17.58], [-2.76, 8.37, 18.04], [0.0, 10.62, 18.04], [1.38, 9.49, 19.2], [4.14, 9.49, 19.2], [2.76, 10.62, 20.37], [0.0, 17.86, 20.37], [0.05, 13.14, 20.81], [-2.72, 5.89, 20.82], [-1.33, 4.76, 21.99], [1.43, 14.25, 21.99], [0.05, 15.37, 23.17], [2.81, 13.13, 23.17], [-2.71, 8.39, 23.64], [0.11, 10.64, 23.63], [1.46, 9.48, 24.81], [4.22, 9.52, 24.86], [2.81, 10.62, 26.01], [0.04, 8.34, 25.93], [-1.03, 14.89, 45.06], [-0.24, 12.63, 43.47], [-2.6, 13.08, 41.07], [-1.02, 14.88, 39.48], [-0.23, 12.62, 36.71], [-2.6, 13.07, 34.95], [-1.01, 14.88, 32.95], [-0.2, 12.62, 30.89], [-2.57, 13.07, 29.16], [2.12, 12.18, 45.06], [2.92, 9.92, 43.47], [0.56, 10.37, 41.07], [2.14, 12.17, 39.48], [2.92, 9.91, 36.71], [0.56, 10.36, 34.95], [2.15, 12.17, 32.93], [2.95, 9.91, 30.89], [0.57, 10.37, 29.17], [-1.82, 10.82, 45.06], [-1.03, 8.56, 43.47], [-3.39, 9.01, 41.07], [-1.8, 10.81, 39.48], [-1.02, 8.56, 36.71], [-3.39, 9.0, 34.95], [-1.79, 10.81, 32.93], [-1.0, 8.54, 30.91], [-3.35, 8.97, 29.18], [1.33, 8.11, 45.06], [2.13, 5.85, 43.47], [-0.23, 6.3, 41.07], [1.35, 8.1, 39.48], [2.14, 5.84, 36.71], [-0.23, 6.29, 34.95], [1.37, 8.1, 32.93], [2.16, 5.83, 30.9], [-0.2, 6.27, 29.17], [-2.61, 6.76, 45.06], [-1.82, 4.49, 43.47], [1.35, 14.43, 41.07], [-2.59, 6.74, 39.48], [-1.81, 4.49, 36.71], [1.35, 14.43, 34.95], [-2.59, 6.74, 32.92], [-1.78, 4.48, 30.89], [1.38, 14.42, 29.14], [0.55, 4.04, 45.06], [-4.18, 11.27, 43.47], [-1.02, 2.23, 41.07], [0.56, 4.03, 39.48], [-4.18, 11.27, 36.71], [-1.02, 2.22, 34.95], [0.57, 4.03, 32.92], [-4.15, 11.26, 30.91], [-0.97, 2.21, 29.16], [5.28, 9.47, 45.06], [0.55, 16.7, 43.47], [3.72, 7.65, 41.07], [5.3, 9.45, 39.48], [0.56, 16.69, 36.71], [3.72, 7.65, 34.95], [5.31, 9.45, 32.92], [0.58, 16.68, 30.89], [3.71, 7.64, 29.15]], "largest_force_eV_per_A": 0.023}, "notes_on_the_results": {"warnings": ["Sb₂Te has few states at its Fermi level, which its faces, strain or doping can therefore move, and it's calculated without spin–orbit coupling."]}, "run_times": ["structure search with the learned potential PET-MAD and D3 (147 atoms): 237 s on 16 vCPUs (AMD EPYC).", "r²SCAN+rVV10 potentials and edges of a bulk crystal in our DFT code (6 atoms): 4 s on 16 vCPUs (AMD EPYC).", "HSE06 band edges of a bulk crystal in our DFT code (6 atoms): 7 s on 16 vCPUs (AMD EPYC).", "r²SCAN+rVV10 relaxation of a slab in our DFT code, 5 runs (63 to 147 atoms): 50 to 281 s each on 16 vCPUs (Intel Xeon).", "r²SCAN+rVV10 single point of a slab in our DFT code, 2 runs (147 atoms): 437 to 509 s each on 60 vCPUs (Intel Xeon).", "r²SCAN+rVV10 single point of a slab in our DFT code, 3 runs (63 to 84 atoms): 93 to 290 s each on 16 vCPUs (Intel Xeon)."]}